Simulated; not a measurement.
{"material": "P2₁ HfZrO₄(001) [ferroelectric hafnia (100)] on P4₂/nmc ZrO₂(001)", "family": "junctions of semiconductors and insulators", "design": {"substrate": "ZrO2 P4_2/nmc", "film": "HfZrO4 P2_1", "fit": 1}, "method": "One abrupt interface between two stoichiometric slabs in vacuum, at 0 K, with the film strained to the substrate. Indices are on the axes of each space group's standard setting. Each crystal was relaxed beforehand in r²SCAN+rVV10 in VASP. The learned potential PET-MAD ranked its faces and endings, and with D3 chose the arrangement, and but for magnetic metals and some other magnets set the film's thinning and inner displacements and each slab's far face, which DFT holds as they are. r²SCAN+rVV10 in our DFT code (PAW, 480 eV, dipole correction) relaxed up to 6 Å on each side of the interface, and the same atoms of each slab alone, for up to three pairs of endings. The values are those of the pair with the highest work of separation less the cost of its two cuts, which is the potential's less what the bare slabs gain in DFT. Band edges are those of the unstrained bulk crystals in HSE06, plus any spin–orbit shift from r²SCAN in VASP, lined up by the atoms' potentials in each slab's middle, and followed to the interface along any field there.", "check_against_measurements": {"summary": "The valence offsets were compared with published measurements on 103 pairs, whatever face was measured, and the conduction offsets on 40, many of them derived from measured gaps. They were 0.91 and 0.93 eV off (root mean square). Half of the valence offsets were within 0.38 eV, but 19 missed by over 1 eV, and the worst by 3.9 eV. Sorted afterwards, those with a face that is said to be made neutral by a partly filled plane, or with a warning of a field, did no better than predicting no change, and those with a gap of over 6 eV were about 1.2 eV off. The work and the dipole are unchecked. About a fifth of the library was added after this comparison: most of its magnets, ordered alloys and semimetals, every crystal of over 24 atoms, and those with Pr, Nd or a noble gas.", "properties": {"valence offset": {"bar": "missed, with a mean error in a change of 0.92 eV, against a bar of 0.35 and 1.76 for predicting no change", "least_change_taken_as_resolved": "0.95 eV"}, "conduction offset": {"bar": "missed, with a mean error in a change of 0.70 eV, against a bar of 0.35 and 1.42 for predicting no change", "least_change_taken_as_resolved": "0.95 eV"}}}, "warnings": ["Under this face, HfZrO₄'s ordered cell has planes with unlike shares of Hf and Zr, where a random alloy's are alike. So its bare levels and the values belong to this ordering and ending, and needn't be the alloy's.", "HfZrO₄ is a small ordered cell, which stands for a crystal whose mixed atoms are usually disordered. Its gap and band edges may differ from a random one's by a few tenths of an eV.", "Nothing tests how far the two crystals would react in time, or whether this interface could be grown. Other faces, endings or oxygen contents can give very different values."], "caution": "Some of these results are doubtful; see the notes after them.", "substrate": {"formula": "ZrO2", "space_group": "P4_2/nmc", "lattice_lengths_A": [3.596, 3.596, 5.201], "face": "(001)", "cells_in_the_ending": 1, "outer_planes_before_relaxing": "O, Zr at 1.0 Å, O at 2.1 Å, O at 2.6 Å", "on_the_relaxed_bare_face": "each element's outermost atom lies at a depth of 0.0 Å for O and 0.9 Å for Zr", "hse06_gap_eV": 5.69, "r2scan_rvv10_gap_without_spin_orbit_coupling_eV": 4.58, "spin_orbit_coupling_included": true, "bare_ionisation_energy_eV": 8.89, "bare_electron_affinity_eV": 3.2}, "film": {"formula": "HfZrO4", "space_group": "P2_1", "lattice_lengths_A": [5.039, 5.06, 5.247], "face": "(001)", "cells_in_the_ending": 1, "outer_planes_before_relaxing": "O, O at 0.5 Å, Hf at 1.0 Å, Hf at 1.4 Å (the cut goes through a plane of O₂, and leaves it partly filled, with O)", "on_the_relaxed_bare_face": "each element's outermost atom lies at a depth of 0.0 Å for O, 0.9 Å for Hf and 3.5 Å for Zr", "note": "The lattice lengths are the unstrained crystal's, and the bare levels the strained film's.", "hse06_gap_eV": 5.72, "r2scan_rvv10_gap_without_spin_orbit_coupling_eV": 4.6, "spin_orbit_coupling_included": true, "bare_ionisation_energy_eV": 8.73, "bare_electron_affinity_eV": 3.01}, "fit": "1 cell of HfZrO₄(001) on 2 of ZrO₂(001), with [010] along [110], in 25.9 Å² and 90 atoms; the film is strained by +0.9% and +0.5% in the plane and −0.3% along its normal", "values": {"valence_offset_eV": 0.33, "conduction_offset_eV": 0.36, "work_of_separation_J_per_m2": 3.49, "shortest_distance_across_A": 2.13, "interface_dipole_eV": 0.17, "alignment": "staggered (type II), with the lower conduction edge in ZrO₂ and the higher valence edge in HfZrO₄"}, "standard_errors": {"work_of_separation_J_per_m2": 0.05, "valence_offset_eV": 0.01, "conduction_offset_eV": 0.01, "interface_dipole_eV": 0.09, "shortest_distance_across_A": 0.01}, "definitions": {"valence_offset_eV": "The film's valence edge less the substrate's.", "conduction_offset_eV": "The film's conduction edge less the substrate's.", "work_of_separation_J_per_m2": "The energy to part the interface into two relaxed slabs, with the film still strained.", "shortest_distance_across_A": "The shortest distance between an atom of the substrate and one of the film.", "interface_dipole_eV": "How far joining raises the film's levels against the substrate's, from where a common vacuum level puts them.", "standard_errors": "Rough allowances for tied endings, a field in a slab, charge in r²SCAN's bands or a semimetal's gap on the k-mesh. They aren't statistical, and leave out the method's own error."}, "search": ["the learned potential PET-MAD, with D3's dispersion, relaxed 32 placings of 2 pairs of endings, and has a work of separation of 3.44 J/m² for this one", "ZrO₂ ends, before relaxing and in one cell of its face, in O, Zr at 1.0 Å, O at 2.1 Å, O at 2.6 Å", "HfZrO₄ ends, before relaxing and in one cell of its face, in O, O at 0.5 Å, Hf at 1.0 Å, Hf at 1.4 Å (the cut goes through a plane of O₂, and leaves it partly filled, with O)", "HfZrO₄'s indices are on its ordered cell's axes, and its (001) is the (100) face of its parent ferroelectric hafnia", "HfZrO₄ is chiral, and the search may have laid it in either hand"], "other_endings": ["in the same DFT with HfZrO₄ ending in O, O at 0.5 Å, Zr at 1.1 Å, Zr at 1.4 Å (the cut goes through a plane of O₂, and leaves it partly filled, with O), which ranks 0.10 J/m² behind: valence offset +0.32 eV, conduction offset +0.34 eV, dipole −0.01 eV and work of separation 3.39 J/m², with a bare ionisation energy of 8.57 eV for HfZrO₄ and Zr–O nearest across (its joined cell's furthest atom, of O, moved 0.59 Å)", "another pair of endings ties with the first, in this ranking or in the potential's alone, so its values could have come first"], "bonding": "shortest distance across 2.13 Å (Hf–O, the film's atom first); contacts within 1.17 times their covalent radii and 0.7 Å of both atoms' shortest: Hf–O 11.6 per nm² at 2.13–2.28 Å, O–Zr 11.6 per nm² at 2.18–2.30 Å", "structure": {"cell_A": [[3.596, 3.596, 0.0], [-3.596, 3.596, 0.0], [0.0, 0.0, 51.84]], "symbols": "O Zr O O Zr O O Zr O O Zr O O Zr O O Zr O O Zr O O Zr O O Zr O O Zr O O Zr O O Zr O O Zr O O Zr O O O Zr Zr O O O O Hf Hf O O O O Zr Zr O O O O Hf Hf O O O O Zr Zr O O O O Hf Hf O O O O Zr Zr O O O O Hf Hf O O", "substrate_atoms": 42, "positions_from_the_learned_potential_A": [[-1.82, 3.6, 6.59], [1.78, 1.8, 7.54], [-0.02, 1.81, 8.48], [-1.81, 3.6, 9.21], [3.58, 3.6, 10.18], [-0.01, 1.8, 11.18], [-1.8, 3.6, 11.79], [1.8, 1.8, 12.8], [-0.0, 1.8, 13.84], [-1.8, 3.6, 14.36], [0.0, 0.0, 15.4], [-0.0, 1.8, 16.44], [-1.8, 3.6, 16.96], [1.8, 1.8, 18.0], [-0.02, 1.81, 19.08], [-1.71, 3.75, 19.66], [3.55, 3.57, 20.51], [0.13, 1.68, 21.75], [-1.31, 3.68, 22.43], [1.76, 1.81, 23.39], [-0.09, 1.89, 24.43], [1.78, 3.6, 6.59], [1.78, 5.4, 7.54], [-0.02, 5.4, 8.48], [1.78, 3.6, 9.21], [-0.02, 3.6, 10.18], [-0.01, 5.4, 11.18], [1.8, 3.6, 11.79], [1.8, 5.39, 12.8], [-0.0, 5.39, 13.84], [1.8, 3.6, 14.36], [-0.0, 3.6, 15.4], [-0.0, 5.39, 16.44], [1.8, 3.6, 16.96], [1.8, 5.39, 18.0], [0.01, 5.61, 18.94], [1.74, 3.64, 19.52], [0.04, 3.52, 20.71], [0.48, 5.43, 21.44], [1.93, 3.45, 22.1], [1.85, 5.29, 23.11], [0.13, 5.93, 24.01], [0.06, 1.73, 45.25], [0.12, 5.48, 45.07], [-1.79, 5.39, 44.29], [-1.7, 1.78, 44.15], [-1.35, 3.64, 43.46], [1.89, 3.51, 43.19], [0.13, 1.69, 42.66], [0.46, 5.49, 42.34], [0.08, 3.53, 41.73], [-0.0, 0.04, 41.42], [-1.64, 4.12, 40.85], [1.71, 3.69, 40.44], [-0.09, 1.89, 40.12], [0.17, 6.02, 39.65], [1.77, 1.81, 39.11], [1.88, 5.29, 38.79], [-1.11, 3.69, 38.25], [1.96, 3.42, 37.72], [0.17, 1.62, 37.54], [0.65, 5.5, 37.03], [0.09, 3.5, 36.5], [3.56, 3.63, 36.17], [-1.63, 4.19, 35.64], [1.69, 3.7, 35.13], [-0.1, 1.9, 34.95], [0.17, 6.02, 34.42], [1.76, 1.81, 33.88], [1.88, 5.29, 33.56], [-1.11, 3.69, 33.02], [1.96, 3.43, 32.49], [0.17, 1.62, 32.31], [0.65, 5.5, 31.8], [0.09, 3.5, 31.27], [3.56, 3.63, 30.94], [-1.63, 4.19, 30.41], [1.69, 3.7, 29.9], [-0.1, 1.9, 29.71], [0.16, 6.01, 29.2], [1.76, 1.82, 28.65], [1.87, 5.3, 28.33], [-1.15, 3.69, 27.77], [1.95, 3.44, 27.28], [0.16, 1.64, 27.06], [0.6, 5.49, 26.59], [0.08, 3.5, 26.03], [3.56, 3.62, 25.71], [-1.64, 4.11, 25.14], [1.7, 3.7, 24.7]], "relaxed_positions_A": [[-1.82, 3.6, 6.59], [1.78, 1.8, 7.54], [-0.02, 1.81, 8.48], [-1.81, 3.6, 9.21], [3.58, 3.6, 10.18], [-0.01, 1.8, 11.18], [-1.8, 3.6, 11.79], [1.8, 1.8, 12.8], [0.0, 1.8, 13.84], [-1.8, 3.6, 14.36], [0.0, 0.0, 15.4], [0.0, 1.8, 16.44], [-1.8, 3.6, 16.96], [1.8, 1.8, 18.0], [-0.02, 1.8, 19.09], [-1.71, 3.74, 19.66], [3.55, 3.57, 20.51], [0.13, 1.67, 21.75], [-1.31, 3.68, 22.43], [1.76, 1.81, 23.39], [-0.09, 1.89, 24.43], [1.78, 3.6, 6.59], [1.78, 5.4, 7.54], [-0.02, 5.4, 8.48], [1.78, 3.6, 9.21], [-0.02, 3.6, 10.18], [-0.01, 5.4, 11.18], [1.8, 3.6, 11.79], [1.8, 5.39, 12.8], [0.0, 5.39, 13.84], [1.8, 3.6, 14.36], [0.0, 3.6, 15.4], [0.0, 5.39, 16.44], [1.8, 3.6, 16.96], [1.8, 5.39, 18.0], [0.01, 5.61, 18.95], [1.74, 3.64, 19.52], [0.04, 3.52, 20.71], [0.48, 5.43, 21.45], [1.93, 3.45, 22.1], [1.85, 5.3, 23.11], [0.13, 5.94, 24.01], [0.06, 1.73, 45.25], [0.12, 5.47, 45.07], [-1.79, 5.38, 44.29], [-1.7, 1.77, 44.15], [-1.35, 3.64, 43.45], [1.89, 3.5, 43.19], [0.13, 1.68, 42.66], [0.46, 5.48, 42.34], [0.07, 3.52, 41.73], [-0.01, 0.03, 41.42], [-1.64, 4.11, 40.84], [1.7, 3.69, 40.44], [-0.09, 1.89, 40.12], [0.17, 6.02, 39.65], [1.76, 1.8, 39.11], [1.87, 5.29, 38.79], [-1.11, 3.69, 38.25], [1.96, 3.42, 37.72], [0.16, 1.62, 37.54], [0.65, 5.5, 37.03], [0.09, 3.49, 36.5], [3.55, 3.62, 36.17], [-1.63, 4.18, 35.64], [1.69, 3.69, 35.13], [-0.1, 1.89, 34.95], [0.17, 6.02, 34.42], [1.76, 1.81, 33.88], [1.87, 5.29, 33.56], [-1.11, 3.69, 33.02], [1.96, 3.42, 32.49], [0.16, 1.62, 32.31], [0.65, 5.5, 31.8], [0.09, 3.49, 31.27], [3.55, 3.62, 30.94], [-1.63, 4.18, 30.41], [1.68, 3.7, 29.9], [-0.1, 1.89, 29.71], [0.16, 6.01, 29.2], [1.76, 1.81, 28.65], [1.87, 5.3, 28.33], [-1.14, 3.69, 27.78], [1.95, 3.44, 27.28], [0.15, 1.63, 27.06], [0.61, 5.49, 26.59], [0.08, 3.5, 26.03], [3.55, 3.61, 25.71], [-1.65, 4.11, 25.14], [1.69, 3.7, 24.7]], "largest_force_eV_per_A": 0.028}, "notes_on_the_results": {"warnings": ["HfZrO₄'s bare levels, and so the dipole, are those of its partly filled plane, and may be far from a real surface's. So may the line-up, where the crystals hardly bond."]}, "run_times": ["structure search with the learned potential PET-MAD and D3 (90 atoms): 213 s on 16 vCPUs (AMD EPYC).", "r²SCAN+rVV10 potentials and edges of a bulk crystal in our DFT code, 2 runs (6 to 12 atoms): 4 to 9 s each on 16 vCPUs (AMD EPYC).", "HSE06 band edges of a bulk crystal in our DFT code, 2 runs (6 to 12 atoms): 6 to 15 s each on 16 vCPUs (AMD EPYC, Intel Xeon).", "r²SCAN+rVV10 relaxation of a slab in our DFT code, 5 runs (42 to 90 atoms): 39 to 111 s each on 16 vCPUs (AMD EPYC, Intel Xeon).", "r²SCAN+rVV10 single point of a slab in our DFT code, 5 runs (42 to 90 atoms): 23 to 61 s each on 16 vCPUs (AMD EPYC, Intel Xeon)."]}